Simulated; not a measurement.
{"property": "migration barrier, by several methods", "host": "C", "host_structure": "diamond-cubic", "defect": "interstitial Mg", "charge": 2, "unpaired_electrons": 0, "definition": "The highest point of the lowest path that was found on which the guest can travel without end in at least one direction, counted from the defect's lowest form (a form is a relaxed local minimum), at a fixed charge and spin. As for diffusion in equilibrium, the path needn't pass through that form, though a guest that starts there has to get out of it first. The guest may take a host atom's site while that atom stays beside it (within 3.3 Å for the lowest form, unless the path has a lower one, and about 4.7 Å on the way, or 0.3 Å more in the larger cell). It leaves out the energy to form the defect, and any trapping at others. That path is r²SCAN's, for travel in all three dimensions. Only this charge was tried. It needn't be the stable one at a given Fermi level.", "in_every_method": "The structures are r²SCAN's, in fixed supercells on the host's r²SCAN lattice, and the other methods' values are at those. A method shares the doubts of those that it builds on. There is no zero-point, thermal or spin–orbit term, and the two functionals have no added dispersion term. The values are for supercells with no spin polarisation, and a state with opposite moments on two parts of the defect can be lower. A charged cell has a uniform background, and no correction, which would nearly cancel in a barrier.", "check_against_measurements": "The measured barriers were of guests and vacancies, mostly in silicon, all under 2.1 eV, and none of a halogen. RPA+ and CCSD(T) came no nearer than r²SCAN. The search can miss a lower form or path, which no later method would mend, and a measured barrier can include trapping or be along a harder direction.", "methods": [{"method": "r²SCAN", "program": "dft", "how": "Plane-wave PAW DFT, on the host's r²SCAN lattice, with the supercell fixed and all atoms free. Forms were relaxed from many starts and joined by climbing-image elastic bands, in r²SCAN at 420 eV, in 128 sites with one mean-value k-point. The search then went on from its low forms and hops in 432 sites with the Γ point. In all it took 57 relaxations and 26 bands in r²SCAN. r²SCAN's barrier is from single points on the deciding structures, at 520 eV with one mean-value k-point. Those runs were made earlier, and aren't among the times below.", "known_error": "It missed 20 measured barriers in covalent semiconductors by 0.11 eV on average (at worst 0.75 too low).", "barrier_eV": 2.02}, {"method": "HSE06", "program": "dft", "how": "r²SCAN's value, plus the change from r²SCAN to HSE06 in self-consistent single points, in 128 sites at 520 eV with one mean-value k-point.", "known_error": "It missed 20 measured barriers in covalent semiconductors by 0.14 eV on average (at worst 0.76 too low).", "barrier_eV": 2.12}, {"method": "RPA+ on r²SCAN's orbitals", "program": "dft", "how": "r²SCAN's value, plus the change from r²SCAN to exact exchange with random-phase correlation and a local short-range correction, evaluated once on r²SCAN's orbitals. That is for the whole cell of 128 sites at 500 eV, without the cores' correlation, at the one k-point (½, ½, 0).", "known_error": "It missed 19 measured barriers in covalent semiconductors by 0.11 eV on average (at worst 0.78 too low). Another k-point moved its change by up to 0.24 eV in a test with a small gap, and by 0.03 or less in four others.", "barrier_eV": 2.14, "each_run_with_its_scf": ["18.3 minutes on 32 vCPUs, with 23 GiB", "19.1 minutes on 32 vCPUs, with 23 GiB"]}, {"method": "RPA+ on HSE06's orbitals", "program": "dft", "how": "HSE06's value, plus the change from HSE06 to exact exchange with random-phase correlation and a local short-range correction, evaluated once on HSE06's orbitals. That is for the whole cell of 128 sites at 500 eV, without the cores' correlation, at the one k-point (½, ½, 0).", "known_error": "It missed 20 measured barriers in covalent semiconductors by 0.11 eV on average (at worst 0.77 too low). Other k-points moved its change by up to 0.05 eV in five hops in Si and Ge.", "barrier_eV": 2.14, "each_run_with_its_scf": ["19.2 minutes on 32 vCPUs, with 30 GiB", "18.8 minutes on 32 vCPUs, with 29 GiB"]}, {"method": "CCSD(T) embedded in RPA+", "program": "dft", "how": "The value in RPA+ on HSE06's orbitals, plus the change when coupled cluster with singles, doubles and perturbative triples replaces it for 64 electrons on and around 1 Mg and 10 C, in the same cell and at the same k-point. It keeps about 8 to 11 virtual natural orbitals for each occupied one, with an MP2 correction for more. The rest of the crystal stays in RPA+.", "known_error": "It missed 20 measured barriers in covalent semiconductors by 0.11 eV on average (at worst 0.73 too low). A larger region or more virtual orbitals moved it by up to 0.03 eV in five simple closed-shell hops.", "barrier_eV": 2.12, "each_run_with_its_scf_and_rpa": ["53.5 minutes on 32 vCPUs, with 42 GiB", "44.6 minutes on 32 vCPUs, with 40 GiB"]}], "warnings_in_those_runs": {"correlation_precision": "With these settings, the correlated method runs partly below double precision."}, "structures": {"about": "r²SCAN's places in the smaller cell, in Å, of the atoms near the change, at the minimum and then at the saddle, where like atoms are paired by nearness. The saddle needn't lie beside the minimum, so the arrows needn't show a single hop, and an atom's periodic image may be nearer to the guest than the place that is shown. A star marks CCSD(T)'s region.", "unit_cell_ang": [[3.56, 0.0, 0.0], [0.0, 3.56, 0.0], [0.0, 0.0, 3.56]], "supercell_ang": [[0.0, 7.12, 7.12], [7.12, 0.0, 7.12], [7.12, 7.12, 0.0]], "atoms": ["Mg* 0.00 0.00 0.00 → 0.44 -0.45 0.44", "C* 0.99 -0.99 -1.00 → 0.96 -0.96 -1.14", "C* -0.99 0.99 -1.00 → -0.86 0.86 -0.87", "C* -1.00 -1.00 0.99 → -1.13 -0.98 0.95", "C* 1.00 1.00 0.99 → 0.98 1.13 0.96", "C* 0.00 0.00 1.91 → -0.07 0.07 2.01", "C* 0.00 -1.91 0.00 → -0.09 -2.02 -0.08", "C* 1.91 0.01 0.00 → 2.02 0.09 -0.08", "C* -1.91 0.00 0.00 → -1.83 -0.02 0.01", "C* 0.00 1.91 0.00 → 0.02 1.83 0.01", "C* 0.00 0.00 -1.92 → 0.02 -0.02 -1.84", "C 1.78 -1.78 1.78 → 1.75 -1.75 1.75", "C 0.90 -2.71 0.89 → 0.87 -2.72 0.87", "C 2.71 -0.90 0.89 → 2.72 -0.87 0.87", "C 0.90 -0.90 2.70 → 0.87 -0.87 2.72", "C -0.90 0.90 2.70 → -0.94 0.94 2.74", "C -2.71 0.90 0.89 → -2.69 0.89 0.90", "C -0.90 2.71 0.89 → -0.89 2.69 0.90", "C -0.90 -2.71 -0.91 → -0.94 -2.75 -0.95", "C 2.71 0.90 -0.91 → 2.75 0.94 -0.95", "C -2.71 -0.90 -0.91 → -2.69 -0.90 -0.90", "C 0.90 2.71 -0.91 → 0.90 2.69 -0.90", "C -0.90 -0.90 -2.71 → -0.90 -0.90 -2.70", "C 0.90 0.90 -2.71 → 0.90 0.90 -2.70", "C 1.83 -1.83 -1.83 → 1.83 -1.83 -1.86", "C 1.83 1.83 1.82 → 1.83 1.86 1.83", "C -1.83 -1.83 1.82 → -1.86 -1.83 1.83", "C -1.78 1.78 1.78 → -1.79 1.79 1.78", "C -1.78 -1.78 -1.79 → -1.80 -1.79 -1.80", "C 1.78 1.78 -1.79 → 1.79 1.80 -1.80", "C -1.83 1.83 -1.83 → -1.76 1.76 -1.77"]}, "run_times": ["r²SCAN single point, in the DFT code, 2 runs (129 atoms): 8 to 10 s each on 16 vCPUs (AMD EPYC).", "HSE06 single point, in the DFT code, 2 runs (129 atoms): 28 s each on 16 vCPUs (AMD EPYC).", "RPA+ single point on r²SCAN's orbitals, in the DFT code, 2 runs (129 atoms): 1,097 to 1,148 s each on 32 vCPUs (AMD EPYC).", "RPA+ single point on HSE06's orbitals, in the DFT code, 2 runs (129 atoms): 1,127 to 1,152 s each on 32 vCPUs (AMD EPYC).", "CCSD(T) within RPA+ single point on HSE06's orbitals, in the DFT code, 2 runs (129 atoms): 2,679 to 3,214 s each on 32 vCPUs (AMD EPYC)."]}